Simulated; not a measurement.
{"material": "I4/mmm Bi₂O₂Se(101) on Fm-3m CaF₂(111)", "family": "junctions of semiconductors and insulators", "design": {"substrate": "CaF2", "film": "Bi2O2Se", "fit": 1}, "method": "One abrupt interface between two stoichiometric slabs in vacuum, at 0 K, with the film strained to the substrate. Indices are on the axes of each space group's standard setting. Each crystal was relaxed beforehand in r²SCAN+rVV10 in VASP. The learned potential PET-MAD ranked its faces and endings, and with D3 chose the arrangement, and but for magnetic metals and some other magnets set the film's thinning and inner displacements and each slab's far face, which DFT holds as they are. r²SCAN+rVV10 in our DFT code (PAW, 480 eV, dipole correction) relaxed up to 6 Å on each side of the interface, and the same atoms of each slab alone, for up to three pairs of endings. The values are those of the pair with the highest work of separation less the cost of its two cuts, which is the potential's less what the bare slabs gain in DFT. Band edges are those of the unstrained bulk crystals in HSE06, plus any spin–orbit shift, lined up by the atoms' potentials in each slab's middle, and followed to the interface along any field there. The spin–orbit shifts of Bi₂O₂Se are HSE06's own, on that build. They're how far the whole zone's edges move, against the mean potential, when the coupling is turned on.", "check_against_measurements": {"summary": "The valence offsets were compared with published measurements on 103 pairs, whatever face was measured, and the conduction offsets on 40, many of them derived from measured gaps. They were 0.91 and 0.93 eV off (root mean square). Half of the valence offsets were within 0.38 eV, but 19 missed by over 1 eV, and the worst by 3.9 eV. Sorted afterwards, those with a face that is said to be made neutral by a partly filled plane, or with a warning of a field, did no better than predicting no change, and those with a gap of over 6 eV were about 1.2 eV off. The work and the dipole are unchecked. About a fifth of the library was added after this comparison: most of its magnets, ordered alloys and semimetals, every crystal of over 24 atoms, and those with Pr, Nd or a noble gas.", "properties": {"valence offset": {"bar": "missed, with a mean error in a change of 0.92 eV, against a bar of 0.35 and 1.76 for predicting no change", "least_change_taken_as_resolved": "0.95 eV"}, "conduction offset": {"bar": "missed, with a mean error in a change of 0.70 eV, against a bar of 0.35 and 1.42 for predicting no change", "least_change_taken_as_resolved": "0.95 eV"}}}, "known_limit": "Our DFT code often warns that a k-mesh, which is shifted off Γ, lacks the crystal's symmetry. For 107 bulk crystals with that warning, the HSE06 gaps were within 0.1 eV of VASP's. Its effect on the slabs is untested.", "warnings": ["Nothing tests how far the two crystals would react in time, or whether this interface could be grown. Other faces, endings or oxygen contents can give very different values."], "caution": "Some of these results are doubtful; see the notes after them.", "substrate": {"formula": "CaF2", "space_group": "Fm-3m", "lattice_lengths_A": [5.427, 5.427, 5.427], "face": "(111)", "cells_in_the_ending": 1, "outer_planes_before_relaxing": "F, Ca at 0.8 Å, F at 1.6 Å", "on_the_relaxed_bare_face": "each element's outermost atom lies at a depth of 0.0 Å for F and 0.8 Å for Ca", "hse06_gap_eV": 9.49, "r2scan_rvv10_gap_without_spin_orbit_coupling_eV": 7.94, "spin_orbit_coupling_included": false, "bare_ionisation_energy_eV": 9.67, "bare_electron_affinity_eV": 0.18}, "film": {"formula": "Bi2O2Se", "space_group": "I4/mmm", "lattice_lengths_A": [3.884, 3.884, 12.224], "face": "(101)", "cells_in_the_ending": 1, "outer_planes_before_relaxing": "Bi, O at 0.4 Å, Se at 1.3 Å, O at 2.2 Å", "on_the_relaxed_bare_face": "each element's outermost atom lies at a depth of 0.0 Å for Bi, 0.2 Å for O and 1.1 Å for Se", "note": "The lattice lengths are the unstrained crystal's, and the bare levels the strained film's.", "hse06_gap_eV": 0.86, "r2scan_rvv10_gap_without_spin_orbit_coupling_eV": 0.85, "spin_orbit_coupling_included": true, "bare_ionisation_energy_eV": 4.86, "bare_electron_affinity_eV": 4.0}, "fit": "2 cells of Bi₂O₂Se(101) on 4 of CaF₂(111), with [010] along [10-1], in 51.0 Å² and 132 atoms; the film is strained by +3.6% and −1.2% in the plane and −0.6% along its normal", "values": {"valence_offset_eV": 4.97, "conduction_offset_eV": -3.67, "work_of_separation_J_per_m2": 0.25, "shortest_distance_across_A": 2.69, "interface_dipole_eV": 0.17, "alignment": "straddling (type I), with the lower conduction edge in Bi₂O₂Se and the higher valence edge in Bi₂O₂Se"}, "standard_errors": {}, "definitions": {"valence_offset_eV": "The film's valence edge less the substrate's.", "conduction_offset_eV": "The film's conduction edge less the substrate's.", "work_of_separation_J_per_m2": "The energy to part the interface into two relaxed slabs, with the film still strained.", "shortest_distance_across_A": "The shortest distance between an atom of the substrate and one of the film.", "interface_dipole_eV": "How far joining raises the film's levels against the substrate's, from where a common vacuum level puts them."}, "search": ["the learned potential PET-MAD, with D3's dispersion, relaxed 32 placings, and has a work of separation of 0.40 J/m² for this one", "CaF₂ ends, before relaxing and in one cell of its face, in F, Ca at 0.8 Å, F at 1.6 Å", "Bi₂O₂Se ends, before relaxing and in one cell of its face, in Bi, O at 0.4 Å, Se at 1.3 Å, O at 2.2 Å"], "other_endings": [], "bonding": "shortest distance across 2.69 Å (Bi–F, the film's atom first); contacts within 1.17 times their covalent radii and 0.7 Å of both atoms' shortest: none", "structure": {"cell_A": [[3.837, 0.0, 0.0], [0.0, 13.293, 0.0], [0.0, 0.0, 53.76]], "symbols": "F Ca F F Ca F F Ca F F Ca F F Ca F F Ca F F Ca F F Ca F F Ca F F Ca F F Ca F F Ca F F Ca F F Ca F F Ca F F Ca F F Ca F F Ca F F Ca F F Ca F F Ca F F Ca F F Ca F F Ca F Bi O Se O Bi Bi O Se O Bi Bi O Se O Bi Bi O Se O Bi Bi O Se O Bi Bi O Se O Bi Bi O Se O Bi Bi O Se O Bi Bi O Se O Bi Bi O Se O Bi Bi O Se O Bi Bi O Se O Bi", "substrate_atoms": 72, "positions_from_the_learned_potential_A": [[0.0, 0.0, 6.67], [1.92, 1.11, 7.48], [0.0, 2.22, 8.27], [1.92, 1.11, 9.81], [3.83, 2.21, 10.6], [0.0, 13.29, 11.39], [0.0, 2.22, 12.96], [0.0, 0.0, 13.74], [1.92, 1.11, 14.52], [0.0, 0.0, 16.09], [1.92, 1.11, 16.87], [0.0, 2.22, 17.66], [1.91, 1.11, 19.26], [3.83, 2.2, 19.99], [3.82, 13.28, 20.84], [3.82, 2.18, 22.38], [3.8, 13.25, 23.17], [1.88, 1.14, 24.05], [1.92, 3.33, 6.67], [0.0, 4.43, 7.48], [1.92, 5.54, 8.27], [0.0, 4.43, 9.81], [1.92, 5.54, 10.6], [1.92, 3.32, 11.39], [1.92, 5.54, 12.96], [1.92, 3.32, 13.74], [0.0, 4.43, 14.52], [1.92, 3.32, 16.09], [0.0, 4.43, 16.87], [1.92, 5.54, 17.66], [0.0, 4.43, 19.25], [1.92, 5.55, 19.97], [1.91, 3.33, 20.81], [1.94, 5.58, 22.37], [1.92, 3.37, 23.06], [0.01, 4.4, 23.92], [0.0, 6.65, 6.67], [1.92, 7.75, 7.48], [0.0, 8.86, 8.27], [1.92, 7.75, 9.81], [3.83, 8.86, 10.6], [0.0, 6.64, 11.39], [0.0, 8.86, 12.96], [0.0, 6.65, 13.74], [1.92, 7.75, 14.52], [0.0, 6.65, 16.09], [1.92, 7.75, 16.87], [0.0, 8.86, 17.66], [1.92, 7.77, 19.26], [0.0, 8.87, 20.0], [0.01, 6.64, 20.82], [0.01, 8.83, 22.38], [0.04, 6.63, 23.11], [1.96, 7.8, 24.04], [1.92, 9.97, 6.67], [0.0, 11.08, 7.48], [1.92, 12.19, 8.27], [0.0, 11.08, 9.81], [1.92, 12.18, 10.6], [1.92, 9.97, 11.39], [1.92, 12.19, 12.96], [1.92, 9.97, 13.74], [0.0, 11.08, 14.52], [1.92, 9.97, 16.09], [0.0, 11.08, 16.87], [1.92, 12.19, 17.66], [3.83, 11.08, 19.25], [1.91, 12.19, 20.0], [1.92, 9.99, 20.84], [1.89, 12.22, 22.41], [1.91, 9.99, 23.14], [3.82, 11.04, 23.95], [3.47, 4.98, 47.09], [1.57, 6.25, 46.9], [3.5, 9.69, 45.97], [3.49, 5.86, 45.1], [1.57, 7.06, 44.87], [3.5, 4.05, 43.55], [1.57, 5.38, 43.25], [3.48, 8.41, 42.33], [3.49, 4.79, 41.41], [1.57, 6.04, 41.0], [1.57, 9.62, 39.98], [1.57, 4.2, 39.57], [3.48, 7.19, 38.65], [3.49, 3.57, 37.73], [1.57, 4.82, 37.32], [1.57, 8.4, 36.3], [3.49, 9.63, 35.89], [3.48, 5.97, 34.97], [1.57, 9.0, 34.05], [1.57, 3.6, 33.64], [1.57, 7.18, 32.62], [3.49, 8.41, 32.21], [3.46, 4.7, 31.38], [1.56, 7.81, 30.4], [3.47, 9.11, 30.04], [1.53, 6.07, 28.77], [3.46, 7.29, 28.55], [3.47, 3.59, 27.78], [1.54, 6.81, 26.75], [3.31, 8.11, 26.52], [1.55, 11.63, 47.09], [3.49, 12.89, 46.9], [1.58, 3.04, 45.97], [1.57, 12.51, 45.1], [3.49, 0.41, 44.87], [1.58, 10.7, 43.55], [3.49, 12.02, 43.25], [1.56, 1.77, 42.33], [1.57, 11.44, 41.41], [3.49, 12.68, 41.0], [3.49, 2.98, 39.98], [3.49, 10.85, 39.57], [1.56, 0.55, 38.65], [1.57, 10.22, 37.73], [3.49, 11.46, 37.32], [3.49, 1.76, 36.3], [1.57, 2.98, 35.89], [1.56, 12.62, 34.97], [3.49, 2.35, 34.05], [3.49, 10.24, 33.64], [3.49, 0.54, 32.62], [1.57, 1.76, 32.21], [1.56, 11.39, 31.32], [3.49, 1.13, 30.36], [1.62, 2.51, 30.07], [3.51, 12.8, 28.71], [1.59, 0.68, 28.5], [1.62, 10.1, 27.58], [3.51, 0.39, 26.64], [1.65, 1.66, 26.54]], "relaxed_positions_A": [[0.0, 0.0, 6.67], [1.92, 1.11, 7.48], [0.0, 2.22, 8.27], [1.92, 1.11, 9.81], [3.83, 2.21, 10.6], [0.0, 13.29, 11.39], [0.0, 2.22, 12.96], [0.0, 0.0, 13.74], [1.92, 1.11, 14.52], [0.0, 0.0, 16.09], [1.92, 1.11, 16.87], [0.0, 2.22, 17.66], [1.91, 1.1, 19.23], [3.83, 2.2, 20.01], [3.83, 13.28, 20.81], [3.83, 2.19, 22.34], [3.81, 13.25, 23.18], [1.9, 1.13, 23.93], [1.92, 3.33, 6.67], [0.0, 4.43, 7.48], [1.92, 5.54, 8.27], [0.0, 4.43, 9.81], [1.92, 5.54, 10.6], [1.92, 3.32, 11.39], [1.92, 5.54, 12.96], [1.92, 3.32, 13.74], [0.0, 4.43, 14.52], [1.92, 3.32, 16.09], [0.0, 4.43, 16.87], [1.92, 5.54, 17.66], [0.0, 4.42, 19.22], [1.92, 5.55, 19.99], [1.91, 3.33, 20.78], [1.93, 5.57, 22.32], [1.92, 3.36, 23.07], [0.01, 4.41, 23.84], [0.0, 6.65, 6.67], [1.92, 7.75, 7.48], [0.0, 8.86, 8.27], [1.92, 7.75, 9.81], [3.83, 8.86, 10.6], [0.0, 6.64, 11.39], [0.0, 8.86, 12.96], [0.0, 6.65, 13.74], [1.92, 7.75, 14.52], [0.0, 6.65, 16.09], [1.92, 7.75, 16.87], [0.0, 8.86, 17.66], [1.92, 7.76, 19.22], [-0.0, 8.86, 20.01], [0.01, 6.64, 20.78], [-0.0, 8.83, 22.33], [0.02, 6.63, 23.12], [1.93, 7.79, 23.93], [1.92, 9.97, 6.67], [0.0, 11.08, 7.48], [1.92, 12.19, 8.27], [0.0, 11.08, 9.81], [1.92, 12.18, 10.6], [1.92, 9.97, 11.39], [1.92, 12.19, 12.96], [1.92, 9.97, 13.74], [0.0, 11.08, 14.52], [1.92, 9.97, 16.09], [0.0, 11.08, 16.87], [1.92, 12.19, 17.66], [3.83, 11.08, 19.22], [1.91, 12.18, 20.01], [1.92, 9.98, 20.8], [1.9, 12.2, 22.36], [1.9, 9.98, 23.13], [3.82, 11.04, 23.88], [3.49, 5.0, 47.1], [1.58, 6.27, 46.91], [3.51, 9.71, 45.98], [3.5, 5.88, 45.11], [1.58, 7.08, 44.88], [3.51, 4.07, 43.56], [1.59, 5.4, 43.26], [3.5, 8.43, 42.34], [3.5, 4.81, 41.42], [1.59, 6.06, 41.02], [1.59, 9.64, 39.99], [1.58, 4.22, 39.59], [3.5, 7.21, 38.66], [3.5, 3.59, 37.74], [1.59, 4.84, 37.33], [1.59, 8.42, 36.31], [3.5, 9.65, 35.91], [3.5, 5.99, 34.98], [1.58, 9.02, 34.06], [1.59, 3.62, 33.65], [1.59, 7.2, 32.63], [3.5, 8.43, 32.22], [3.49, 4.68, 31.35], [1.58, 7.83, 30.38], [3.49, 9.14, 30.07], [1.57, 6.11, 28.74], [3.49, 7.31, 28.53], [3.48, 3.57, 27.68], [1.58, 6.84, 26.72], [3.4, 8.15, 26.52], [1.57, 11.65, 47.1], [3.5, 12.91, 46.91], [1.59, 3.06, 45.98], [1.58, 12.53, 45.11], [3.5, 0.43, 44.88], [1.59, 10.72, 43.56], [3.5, 12.04, 43.26], [1.58, 1.79, 42.34], [1.58, 11.46, 41.42], [3.51, 12.7, 41.02], [3.5, 3.0, 39.99], [3.5, 10.87, 39.59], [1.58, 0.57, 38.66], [1.58, 10.24, 37.74], [3.51, 11.48, 37.33], [3.5, 1.78, 36.31], [1.58, 3.0, 35.91], [1.58, 12.64, 34.98], [3.5, 2.37, 34.06], [3.51, 10.26, 33.65], [3.5, 0.56, 32.63], [1.58, 1.78, 32.22], [1.59, 11.36, 31.29], [3.5, 1.15, 30.35], [1.61, 2.53, 30.09], [3.51, 12.82, 28.7], [1.59, 0.68, 28.5], [1.61, 10.1, 27.51], [3.5, 0.35, 26.63], [1.63, 1.65, 26.55]], "largest_force_eV_per_A": 0.047}, "notes_on_the_results": {"warnings": ["The comparison with measurements had no search of the whole zone, and took every spin–orbit shift from r²SCAN, so it doesn't test how the edges of Bi₂O₂Se are found here."]}, "run_times": ["structure search with the learned potential PET-MAD and D3 (132 atoms): 268 s on 16 vCPUs (Intel Xeon).", "r²SCAN+rVV10 potentials and edges of a bulk crystal in our DFT code, 2 runs (3 to 5 atoms): 5 to 9 s each on 16 vCPUs (AMD EPYC, Intel Xeon).", "HSE06 band edges of a bulk crystal in our DFT code, 2 runs (3 to 5 atoms): 5 to 6 s each on 16 vCPUs (AMD EPYC, Intel Xeon).", "r²SCAN+rVV10 relaxation of a slab in our DFT code, 3 runs (60 to 132 atoms): 70 to 417 s each on 16 vCPUs (AMD EPYC, Intel Xeon).", "r²SCAN+rVV10 single point of a slab in our DFT code, 3 runs (60 to 132 atoms): 30 to 132 s each on 16 vCPUs (AMD EPYC).", "HSE06 band edges of CaF₂, at listed points and over the zone, in our DFT code (3 atoms): 7 s on 16 vCPUs (AMD EPYC).", "HSE06 band edges of Bi₂O₂Se, at listed points and over the zone, in our DFT code (5 atoms): 14 s on 16 vCPUs (AMD EPYC).", "HSE06 band edges of Bi₂O₂Se over the zone, without and with spin–orbit coupling, each started from r²SCAN, in our DFT code (5 atoms): 34 s on 16 vCPUs (Intel Xeon)."]}